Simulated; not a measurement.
{"material": "P6₃/mmc PtSn(10-11) on F-43m AlSb(110)", "family": "metals on semiconductors and insulators", "design": {"substrate": "AlSb", "film": "PtSn", "fit": 1}, "method": "One abrupt interface between two stoichiometric slabs in vacuum, at 0 K, with the film strained to the substrate. Indices are on the axes of each space group's standard setting. Each crystal was relaxed beforehand in r²SCAN+rVV10 in VASP. The learned potential PET-MAD ranked its faces and endings, and with D3 chose the arrangement, and but for magnetic metals and some other magnets set the film's thinning and inner displacements and each slab's far face, which DFT holds as they are. r²SCAN+rVV10 in our DFT code (PAW, 480 eV, dipole correction) relaxed up to 6 Å on each side of the interface, and the same atoms of each slab alone, for up to three pairs of endings. The values are those of the pair with the highest work of separation less the cost of its two cuts, which is the potential's less what the bare slabs gain in DFT. Band edges are those of the unstrained bulk crystals in HSE06, plus any spin–orbit shift from r²SCAN in VASP, lined up by the atoms' potentials in each slab's middle, and followed to the interface along any field there.", "check_against_measurements": {"summary": "The barriers were compared with published measurements on 249 pairs, whatever face was measured and with a pair's two barriers related by its measured gap, and were 0.45 eV off for electrons and 0.53 for holes (root mean square), with the largest misses on wide gaps. Their differences between two substrates under one metal beat predicting none, though for electrons only narrowly without the gaps of over 5 eV, but those between two metals on one substrate didn't: they were 0.44 eV off against 0.38, though 70% of those measured at 0.2 eV or more had the right sign. The works were compared with those of 62 pairs, mostly from liquid drops on ceramics or glass and then raised by 28% (the median by which the solid metals' calculated surface energies exceed their liquids' measured surface tensions), and were 0.76 J/m² too high on average, most of all on nitrides, SiC and diamond, and their differences were worse than predicting none (1.04 against 0.54 J/m²). The dipole is unchecked. Where two metals' barriers were calculated to differ by 0.65 eV or more, the measured difference was typically a third of that, so a ranking of metals is the calculation's, and may not hold in real contacts. The 25 electron barriers that were calculated at 0.6 eV or less, with 1.5 eV or more for holes, were 0.5 eV too low on average. About a fifth of the library was added after this comparison: most of its magnets, ordered alloys and semimetals, every crystal of over 24 atoms, and those with Pr, Nd or a noble gas. Eleven electron barriers with those metals, seven of them Cr's, were then 0.77 eV off, or 0.43 without Cr on BN, which was 2.2 eV too low. Three more were stopped unfinished.", "properties": {"electron barrier": {"bar": "missed, with an error in a change of substrate of 0.63 eV, against a bar of 0.40 and 1.31 for predicting no change", "least_change_taken_as_resolved": "0.65 eV"}, "hole barrier": {"bar": "missed, with an error in a change of substrate of 0.80 eV, against a bar of 0.40 and 1.71 for predicting no change", "least_change_taken_as_resolved": "0.8 eV"}}, "failed": {"a barrier's change between two metals on one substrate": "an error of 0.44 eV, against a bar of 0.40 and 0.38 for predicting no change", "work of separation": "an error in a change of 1.04 J/m², against a bar of 0.45 and 0.54 for predicting no change"}}, "known_limit": "Against measurements of liquid metals on crystals with a gap, this method's works of separation did worse than predicting no change. They are those of ideal, clean faces, and can be many times the measured ones, above all on diamond, SiC and nitrides. Our DFT code often warns that a k-mesh, which is shifted off Γ, lacks the crystal's symmetry. For 107 bulk crystals with that warning, the HSE06 gaps were within 0.1 eV of VASP's. Its effect on the slabs is untested.", "warnings": ["Nothing tests how far the two crystals would react in time, or whether this interface could be grown. Other faces, endings or oxygen contents can give very different values."], "substrate": {"formula": "AlSb", "space_group": "F-43m", "lattice_lengths_A": [6.165, 6.165, 6.165], "face": "(110)", "cells_in_the_ending": 1, "outer_planes_before_relaxing": "AlSb, AlSb at 2.2 Å", "on_the_relaxed_bare_face": "each element's outermost atom lies at a depth of 0.0 Å for Sb and 0.8 Å for Al", "hse06_gap_eV": 1.55, "r2scan_rvv10_gap_without_spin_orbit_coupling_eV": 1.45, "spin_orbit_coupling_included": true, "bare_ionisation_energy_eV": 5.07, "bare_electron_affinity_eV": 3.51}, "film": {"formula": "PtSn", "space_group": "P6_3/mmc", "lattice_lengths_A": [4.128, 4.128, 5.466], "face": "(10-11)", "cells_in_the_ending": 1, "outer_planes_before_relaxing": "Pt, PtSn at 1.4 Å, Sn at 1.7 Å, Pt at 3.0 Å", "on_the_relaxed_bare_face": "each element's outermost atom lies at a depth of 0.0 Å for Pt and 0.8 Å for Sn", "note": "The lattice lengths are the unstrained crystal's, and the bare levels the strained film's.", "bare_work_function_eV": 4.9}, "fit": "6 cells of PtSn(10-11) on 6 of AlSb(110), with [1-210] along [001], in 161.3 Å² and 228 atoms; the film is strained by +0.1% and −0.4% in the plane and +0.3% along its normal", "values": {"electron_barrier_eV": 1.04, "hole_barrier_eV": 0.51, "work_of_separation_J_per_m2": 1.68, "shortest_distance_across_A": 2.42, "interface_dipole_eV": 0.34}, "standard_errors": {}, "definitions": {"electron_barrier_eV": "The substrate's conduction edge less the Fermi level.", "hole_barrier_eV": "The Fermi level less the substrate's valence edge.", "work_of_separation_J_per_m2": "The energy to part the interface into two relaxed slabs, with the film still strained.", "shortest_distance_across_A": "The shortest distance between an atom of the substrate and one of the film.", "interface_dipole_eV": "How far joining raises the film's levels against the substrate's, from where a common vacuum level puts them."}, "search": ["the learned potential PET-MAD, with D3's dispersion, relaxed 32 placings of 2 pairs of endings, and has a work of separation of 1.75 J/m² for this one", "AlSb ends, before relaxing and in one cell of its face, in AlSb, AlSb at 2.2 Å", "PtSn ends, before relaxing and in one cell of its face, in Pt, PtSn at 1.4 Å, Sn at 1.7 Å, Pt at 3.0 Å"], "other_endings": ["in the same DFT with PtSn ending in PtSn, Sn at 0.5 Å, Pt at 1.7 Å, PtSn at 3.1 Å, which ranks 0.60 J/m² behind: electron barrier 0.90 eV, hole barrier 0.66 eV, dipole +0.15 eV and work of separation 1.08 J/m², with a bare work function of 4.57 eV for PtSn and Pt–Al nearest across (its joined cell's furthest atom, of Al, moved 0.58 Å)"], "bonding": "shortest distance across 2.42 Å (Pt–Al, the film's atom first); contacts within 1.17 times their covalent radii and 0.7 Å of both atoms' shortest: Pt–Al 6.2 per nm² at 2.42–2.73 Å, Pt–Sb 6.2 per nm² at 2.60–2.95 Å, Sn–Al 1.2 per nm² at 2.93–3.03 Å, Sn–Sb 1.2 per nm² at 2.99–3.22 Å", "structure": {"cell_A": [[0.0, 12.33, 0.0], [-13.078, 0.0, 0.0], [0.0, 0.0, 48.0]], "symbols": "Al Sb Al Sb Al Sb Al Sb Al Sb Al Sb Al Sb Al Sb Al Sb Al Sb Al Sb Al Sb Al Sb Al Sb Al Sb Al Sb Al Sb Al Sb Al Sb Al Sb Al Sb Al Sb Al Sb Al Sb Al Sb Al Sb Al Sb Al Sb Al Sb Al Sb Al Sb Al Sb Al Sb Al Sb Al Sb Al Sb Al Sb Al Sb Al Sb Al Sb Al Sb Al Sb Al Sb Al Sb Al Sb Al Sb Al Sb Al Sb Al Sb Al Sb Al Sb Al Sb Al Sb Al Sb Al Sb Al Sb Al Sb Al Sb Al Sb Al Sb Al Sb Al Sb Al Sb Al Sb Al Sb Al Sb Sn Pt Sn Pt Sn Pt Sn Pt Sn Pt Sn Pt Sn Pt Sn Pt Sn Pt Sn Pt Sn Pt Sn Pt Sn Pt Sn Pt Sn Pt Sn Pt Sn Pt Sn Pt Sn Pt Sn Pt Sn Pt Sn Pt Sn Pt Sn Pt Sn Pt Sn Pt Sn Pt Sn Pt Sn Pt Sn Pt Sn Pt Sn Pt Sn Pt Sn Pt Sn Pt Sn Pt Sn Pt Sn Pt Sn Pt Sn Pt Sn Pt Sn Pt Sn Pt Sn Pt Sn Pt Sn Pt Sn Pt Sn Pt", "substrate_atoms": 132, "positions_from_the_learned_potential_A": [[-8.73, 0.49, 7.76], [-6.54, 1.73, 6.95], [-6.54, 3.06, 9.28], [-8.72, 4.61, 9.42], [-8.72, 0.02, 11.58], [-6.54, 1.57, 11.53], [-6.54, 3.08, 13.73], [-8.72, 4.62, 13.73], [-8.72, 0.0, 15.91], [-6.54, 1.54, 15.91], [-6.54, 3.08, 18.09], [-8.72, 4.62, 18.09], [-8.72, 0.0, 20.27], [-6.54, 1.54, 20.27], [-6.54, 3.08, 22.45], [-8.72, 4.62, 22.45], [-8.76, 12.33, 24.62], [-6.61, 1.57, 24.69], [-6.49, 3.05, 26.93], [-8.69, 4.62, 26.69], [-8.07, 0.08, 28.69], [-5.75, 1.41, 29.01], [-8.73, 6.65, 7.76], [-6.54, 7.9, 6.95], [-6.54, 9.22, 9.28], [-8.72, 10.77, 9.42], [-8.72, 6.19, 11.58], [-6.54, 7.74, 11.53], [-6.54, 9.25, 13.73], [-8.72, 10.79, 13.73], [-8.72, 6.17, 15.91], [-6.54, 7.71, 15.91], [-6.54, 9.25, 18.09], [-8.72, 10.79, 18.09], [-8.72, 6.17, 20.27], [-6.54, 7.71, 20.27], [-6.54, 9.25, 22.45], [-8.72, 10.79, 22.45], [-8.64, 6.2, 24.58], [-6.46, 7.71, 24.63], [-6.59, 9.27, 26.77], [-8.76, 10.74, 26.76], [-9.47, 5.66, 29.01], [-7.27, 7.55, 28.75], [-4.37, 0.49, 7.76], [-2.18, 1.73, 6.95], [-2.18, 3.06, 9.28], [-4.36, 4.61, 9.42], [-4.36, 0.02, 11.58], [-2.18, 1.57, 11.53], [-2.18, 3.08, 13.73], [-4.36, 4.62, 13.73], [-4.36, 0.0, 15.91], [-2.18, 1.54, 15.91], [-2.18, 3.08, 18.09], [-4.36, 4.62, 18.09], [-4.36, 0.0, 20.27], [-2.18, 1.54, 20.27], [-2.18, 3.08, 22.45], [-4.36, 4.62, 22.45], [-4.44, 0.04, 24.58], [-2.23, 1.51, 24.59], [-2.23, 3.11, 26.71], [-4.41, 4.68, 26.95], [-3.47, 11.85, 28.98], [-1.46, 1.32, 28.54], [-4.37, 6.65, 7.76], [-2.18, 7.9, 6.95], [-2.18, 9.22, 9.28], [-4.36, 10.77, 9.42], [-4.36, 6.19, 11.58], [-2.18, 7.74, 11.53], [-2.18, 9.25, 13.73], [-4.36, 10.79, 13.73], [-4.36, 6.17, 15.91], [-2.18, 7.71, 15.91], [-2.18, 9.25, 18.09], [-4.36, 10.79, 18.09], [-4.36, 6.17, 20.27], [-2.18, 7.71, 20.27], [-2.18, 9.25, 22.45], [-4.36, 10.79, 22.45], [-4.32, 6.13, 24.68], [-2.12, 7.66, 24.58], [-2.13, 9.33, 26.62], [-4.36, 10.78, 26.71], [-5.03, 6.13, 29.23], [-3.01, 8.03, 28.79], [-0.01, 0.49, 7.76], [-10.9, 1.73, 6.95], [-10.9, 3.06, 9.28], [-13.08, 4.61, 9.42], [-0.0, 0.02, 11.58], [-10.9, 1.57, 11.53], [-10.9, 3.08, 13.73], [-13.08, 4.62, 13.73], [0.0, 0.0, 15.91], [-10.9, 1.54, 15.91], [-10.9, 3.08, 18.09], [0.0, 4.62, 18.09], [-13.08, 0.0, 20.27], [-10.9, 1.54, 20.27], [-10.9, 3.08, 22.45], [-13.08, 4.62, 22.45], [-0.06, 12.26, 24.69], [-10.98, 1.48, 24.56], [-10.91, 3.16, 26.59], [-0.09, 4.64, 26.77], [-12.18, 0.03, 29.24], [-10.09, 1.88, 28.77], [-0.01, 6.65, 7.76], [-10.9, 7.9, 6.95], [-10.9, 9.22, 9.28], [-13.08, 10.77, 9.42], [-0.0, 6.19, 11.58], [-10.9, 7.74, 11.53], [-10.9, 9.25, 13.73], [-13.08, 10.79, 13.73], [0.0, 6.17, 15.91], [-10.9, 7.71, 15.91], [-10.9, 9.25, 18.09], [0.0, 10.79, 18.09], [-13.08, 6.17, 20.27], [-10.9, 7.71, 20.27], [-10.9, 9.25, 22.45], [-13.08, 10.79, 22.45], [-13.02, 6.18, 24.6], [-10.84, 7.71, 24.65], [-10.98, 9.15, 26.89], [-12.99, 10.83, 26.97], [-0.93, 6.14, 28.85], [-11.62, 7.48, 28.96], [-11.05, 1.72, 41.05], [-12.84, 3.78, 40.71], [-1.41, 1.72, 40.59], [-10.36, 3.78, 39.39], [-12.84, 3.78, 38.07], [-1.58, 1.72, 37.81], [-9.92, 1.73, 37.59], [-12.35, 1.73, 36.34], [-1.72, 1.71, 35.1], [-10.05, 1.71, 34.9], [-11.83, 3.78, 34.63], [-1.22, 3.77, 33.43], [-10.31, 1.65, 32.21], [-12.02, 3.7, 31.94], [-0.81, 1.74, 31.61], [-9.73, 3.8, 30.54], [-4.51, 3.78, 41.05], [-6.3, 5.83, 40.71], [-7.95, 3.78, 40.59], [-3.82, 5.83, 39.39], [-6.3, 5.84, 38.07], [-8.12, 3.78, 37.81], [-3.38, 3.78, 37.59], [-5.81, 3.78, 36.34], [-8.24, 3.78, 35.08], [-3.53, 3.77, 34.84], [-5.26, 5.83, 34.58], [-7.67, 5.83, 33.38], [-3.62, 3.77, 32.07], [-5.41, 5.77, 31.72], [-7.28, 3.84, 31.44], [-2.85, 5.84, 30.46], [-11.05, 9.94, 41.05], [-12.84, 12.0, 40.71], [-1.41, 9.94, 40.59], [-10.36, 12.0, 39.39], [-12.84, 12.0, 38.07], [-1.58, 9.95, 37.81], [-9.92, 9.95, 37.59], [-12.35, 9.95, 36.34], [-1.69, 9.95, 35.07], [-10.07, 9.96, 34.84], [-11.86, 11.99, 34.54], [-1.24, 11.98, 33.35], [-10.17, 9.96, 32.07], [-12.15, 11.96, 31.69], [-0.73, 9.92, 31.42], [-9.74, 12.01, 30.44], [-4.51, 12.0, 41.05], [-6.3, 1.72, 40.71], [-7.95, 12.0, 40.59], [-3.82, 1.72, 39.39], [-6.3, 1.73, 38.07], [-8.12, 12.0, 37.81], [-3.38, 12.0, 37.59], [-5.81, 12.0, 36.34], [-8.25, 12.03, 35.09], [-3.51, 12.01, 34.88], [-5.34, 1.74, 34.51], [-7.82, 1.76, 33.3], [-3.71, 12.04, 32.18], [-5.59, 1.76, 31.74], [-7.34, 11.98, 31.62], [-3.23, 1.67, 30.43], [-11.05, 5.83, 41.05], [-12.84, 7.89, 40.71], [-1.41, 5.83, 40.59], [-10.36, 7.89, 39.39], [-12.84, 7.89, 38.07], [-1.58, 5.84, 37.81], [-9.92, 5.84, 37.59], [-12.35, 5.84, 36.34], [-1.7, 5.85, 35.08], [-10.02, 5.84, 34.86], [-11.83, 7.9, 34.52], [-1.18, 7.92, 33.3], [-10.19, 5.82, 32.18], [-11.92, 7.93, 31.71], [-0.55, 5.8, 31.73], [-9.38, 7.8, 30.45], [-4.51, 7.89, 41.05], [-6.3, 9.94, 40.71], [-7.95, 7.89, 40.59], [-3.82, 9.94, 39.39], [-6.3, 9.95, 38.07], [-8.12, 7.89, 37.81], [-3.38, 7.89, 37.59], [-5.81, 7.89, 36.34], [-8.26, 7.89, 35.11], [-3.48, 7.89, 34.87], [-5.29, 9.95, 34.63], [-7.75, 9.95, 33.43], [-3.72, 7.88, 32.19], [-5.48, 10.01, 31.95], [-7.1, 7.92, 31.74], [-3.18, 9.97, 30.54]], "relaxed_positions_A": [[-8.73, 0.49, 7.76], [-6.54, 1.73, 6.95], [-6.54, 3.06, 9.28], [-8.72, 4.61, 9.42], [-8.72, 0.02, 11.58], [-6.54, 1.57, 11.53], [-6.54, 3.08, 13.73], [-8.72, 4.62, 13.73], [-8.72, 0.0, 15.91], [-6.54, 1.54, 15.91], [-6.54, 3.08, 18.09], [-8.72, 4.62, 18.09], [-8.72, 0.0, 20.27], [-6.54, 1.54, 20.27], [-6.54, 3.08, 22.45], [-8.72, 4.62, 22.45], [-8.76, 12.33, 24.63], [-6.6, 1.57, 24.68], [-6.52, 3.04, 26.94], [-8.71, 4.64, 26.71], [-8.05, 0.03, 28.73], [-5.74, 1.4, 29.01], [-8.73, 6.65, 7.76], [-6.54, 7.9, 6.95], [-6.54, 9.22, 9.28], [-8.72, 10.77, 9.42], [-8.72, 6.19, 11.58], [-6.54, 7.74, 11.53], [-6.54, 9.25, 13.73], [-8.72, 10.79, 13.73], [-8.72, 6.17, 15.91], [-6.54, 7.71, 15.91], [-6.54, 9.25, 18.09], [-8.72, 10.79, 18.09], [-8.72, 6.17, 20.27], [-6.54, 7.71, 20.27], [-6.54, 9.25, 22.45], [-8.72, 10.79, 22.45], [-8.65, 6.21, 24.59], [-6.46, 7.71, 24.63], [-6.53, 9.26, 26.79], [-8.72, 10.72, 26.75], [-9.46, 5.66, 29.06], [-7.25, 7.57, 28.78], [-4.37, 0.49, 7.76], [-2.18, 1.73, 6.95], [-2.18, 3.06, 9.28], [-4.36, 4.61, 9.42], [-4.36, 0.02, 11.58], [-2.18, 1.57, 11.53], [-2.18, 3.08, 13.73], [-4.36, 4.62, 13.73], [-4.36, 0.0, 15.91], [-2.18, 1.54, 15.91], [-2.18, 3.08, 18.09], [-4.36, 4.62, 18.09], [-4.36, 0.0, 20.27], [-2.18, 1.54, 20.27], [-2.18, 3.08, 22.45], [-4.36, 4.62, 22.45], [-4.43, 0.04, 24.59], [-2.23, 1.52, 24.6], [-2.26, 3.11, 26.73], [-4.43, 4.68, 26.95], [-3.45, 11.86, 29.01], [-1.44, 1.33, 28.55], [-4.37, 6.65, 7.76], [-2.18, 7.9, 6.95], [-2.18, 9.22, 9.28], [-4.36, 10.77, 9.42], [-4.36, 6.19, 11.58], [-2.18, 7.74, 11.53], [-2.18, 9.25, 13.73], [-4.36, 10.79, 13.73], [-4.36, 6.17, 15.91], [-2.18, 7.71, 15.91], [-2.18, 9.25, 18.09], [-4.36, 10.79, 18.09], [-4.36, 6.17, 20.27], [-2.18, 7.71, 20.27], [-2.18, 9.25, 22.45], [-4.36, 10.79, 22.45], [-4.32, 6.14, 24.68], [-2.12, 7.67, 24.59], [-2.07, 9.3, 26.67], [-4.3, 10.79, 26.71], [-5.05, 6.07, 29.26], [-3.07, 8.04, 28.81], [-0.01, 0.49, 7.76], [-10.9, 1.73, 6.95], [-10.9, 3.06, 9.28], [-13.08, 4.61, 9.42], [-0.0, 0.02, 11.58], [-10.9, 1.57, 11.53], [-10.9, 3.08, 13.73], [-13.08, 4.62, 13.73], [0.0, 0.0, 15.91], [-10.9, 1.54, 15.91], [-10.9, 3.08, 18.09], [0.0, 4.62, 18.09], [-13.08, 0.0, 20.27], [-10.9, 1.54, 20.27], [-10.9, 3.08, 22.45], [-13.08, 4.62, 22.45], [-0.05, 12.28, 24.69], [-10.97, 1.5, 24.58], [-10.92, 3.17, 26.62], [-0.11, 4.64, 26.81], [-12.17, 0.04, 29.28], [-10.03, 1.86, 28.77], [-0.01, 6.65, 7.76], [-10.9, 7.9, 6.95], [-10.9, 9.22, 9.28], [-13.08, 10.77, 9.42], [-0.0, 6.19, 11.58], [-10.9, 7.74, 11.53], [-10.9, 9.25, 13.73], [-13.08, 10.79, 13.73], [0.0, 6.17, 15.91], [-10.9, 7.71, 15.91], [-10.9, 9.25, 18.09], [0.0, 10.79, 18.09], [-13.08, 6.17, 20.27], [-10.9, 7.71, 20.27], [-10.9, 9.25, 22.45], [-13.08, 10.79, 22.45], [-13.03, 6.16, 24.62], [-10.85, 7.7, 24.64], [-10.94, 9.16, 26.88], [-12.95, 10.85, 26.98], [-0.91, 6.15, 28.9], [-11.63, 7.51, 28.95], [-11.05, 1.72, 41.06], [-12.84, 3.77, 40.72], [-1.41, 1.72, 40.6], [-10.36, 3.78, 39.4], [-12.84, 3.78, 38.08], [-1.58, 1.72, 37.82], [-9.92, 1.72, 37.6], [-12.35, 1.72, 36.35], [-1.74, 1.69, 35.11], [-10.05, 1.71, 34.91], [-11.83, 3.77, 34.65], [-1.22, 3.76, 33.49], [-10.33, 1.64, 32.22], [-12.02, 3.69, 31.96], [-0.8, 1.75, 31.67], [-9.73, 3.78, 30.56], [-4.51, 3.78, 41.06], [-6.3, 5.83, 40.72], [-7.95, 3.78, 40.6], [-3.82, 5.83, 39.4], [-6.3, 5.84, 38.08], [-8.12, 3.78, 37.82], [-3.38, 3.78, 37.6], [-5.81, 3.78, 36.35], [-8.24, 3.78, 35.07], [-3.55, 3.78, 34.84], [-5.29, 5.83, 34.58], [-7.7, 5.83, 33.36], [-3.61, 3.79, 32.08], [-5.41, 5.76, 31.73], [-7.26, 3.83, 31.4], [-2.84, 5.87, 30.48], [-11.05, 9.94, 41.06], [-12.84, 11.99, 40.72], [-1.41, 9.94, 40.6], [-10.36, 12.0, 39.4], [-12.84, 12.0, 38.08], [-1.58, 9.94, 37.82], [-9.92, 9.94, 37.6], [-12.35, 9.94, 36.35], [-1.71, 9.94, 35.08], [-10.08, 9.96, 34.84], [-11.88, 11.99, 34.54], [-1.27, 11.97, 33.35], [-10.18, 9.95, 32.08], [-12.15, 11.97, 31.72], [-0.71, 9.93, 31.4], [-9.74, 11.98, 30.46], [-4.51, 12.0, 41.06], [-6.3, 1.72, 40.72], [-7.95, 12.0, 40.6], [-3.82, 1.72, 39.4], [-6.3, 1.73, 38.08], [-8.12, 12.0, 37.82], [-3.38, 12.0, 37.6], [-5.81, 12.0, 36.35], [-8.25, 12.04, 35.08], [-3.54, 12.02, 34.87], [-5.37, 1.74, 34.5], [-7.85, 1.78, 33.28], [-3.74, 12.07, 32.17], [-5.58, 1.76, 31.75], [-7.33, 11.97, 31.64], [-3.18, 1.73, 30.44], [-11.05, 5.83, 41.06], [-12.84, 7.88, 40.72], [-1.41, 5.83, 40.6], [-10.36, 7.89, 39.4], [-12.84, 7.89, 38.08], [-1.58, 5.83, 37.82], [-9.92, 5.83, 37.6], [-12.35, 5.83, 36.35], [-1.7, 5.87, 35.08], [-10.05, 5.85, 34.86], [-11.86, 7.9, 34.53], [-1.2, 7.94, 33.28], [-10.24, 5.82, 32.17], [-11.94, 7.95, 31.73], [-0.55, 5.78, 31.78], [-9.41, 7.8, 30.45], [-4.51, 7.89, 41.06], [-6.3, 9.94, 40.72], [-7.95, 7.89, 40.6], [-3.82, 9.94, 39.4], [-6.3, 9.95, 38.08], [-8.12, 7.89, 37.82], [-3.38, 7.89, 37.6], [-5.81, 7.89, 36.35], [-8.26, 7.88, 35.11], [-3.49, 7.88, 34.89], [-5.29, 9.94, 34.64], [-7.76, 9.95, 33.47], [-3.75, 7.89, 32.19], [-5.48, 10.02, 31.95], [-7.1, 7.94, 31.75], [-3.18, 9.99, 30.55]], "largest_force_eV_per_A": 0.014}, "run_times": ["structure search with the learned potential PET-MAD and D3 (228 atoms): 647 s on 16 vCPUs (AMD EPYC).", "r²SCAN+rVV10 potentials and edges of a bulk crystal in our DFT code (2 atoms): 8 s on 16 vCPUs (AMD EPYC).", "HSE06 band edges of a bulk crystal in our DFT code (2 atoms): 15 s on 16 vCPUs (AMD EPYC).", "r²SCAN+rVV10 relaxation of a slab in our DFT code, 5 runs (96 to 228 atoms): 137 to 1,895 s each on 16 vCPUs (Intel Xeon).", "r²SCAN+rVV10 single point of a slab in our DFT code, 2 runs (228 atoms): 486 to 1,176 s each on 60 vCPUs (AMD EPYC, Intel Xeon).", "r²SCAN+rVV10 single point of a slab in our DFT code, 3 runs (96 to 132 atoms): 272 to 613 s each on 16 vCPUs (Intel Xeon)."]}